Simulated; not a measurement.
{"formula": "Na6Po2O", "space_group": "P-3m1", "property": "band gap", "method": {"name": "HSE06, without phonons or spin–orbit coupling, but for the values that name the coupling", "program": "dft", "known_error": "We have no test against measurement on compounds of Po or At, and in our tests on 56 of Tl, Pb or Bi, HSE06 without spin–orbit coupling missed the measured gap by 0.5 eV on average, and was usually too wide."}, "notes": ["The change that spin–orbit coupling makes to the gap is from HSE06 made self-consistent with it.", "In our tests on 16 gaps under 4 eV, HSE06 with the coupling was 0.2 eV narrower than measured on average, and it can be 1 eV narrower in an ionic crystal.", "The remaining notes are on the crystal's structure and ground state.", "Nearly all the compounds of Po from which the hull is built are copies of like elements' compounds, so a missing competing phase is likelier than usual."], "values": {"band_gap_eV": 1.39, "gap_type": "indirect", "valence_top_at": "K", "conduction_bottom_at": "Γ", "least_direct_gap_eV": 1.6, "least_direct_gap_at": "Γ", "band_gap_with_spin_orbit_eV": 0.94, "gap_type_with_spin_orbit": "direct, or nearly so", "least_direct_gap_with_spin_orbit_eV": 0.94}, "structure": {"cell": {"a": 6.908, "c": 5.37}, "sites": [["Na", "6i", 0.164, 0.836, 0.2152], ["Po", "2d", "1/3", "2/3", 0.7185], ["O", "1a", 0, 0, 0]], "relaxed_in": "r²SCAN", "starting_structure": "a guess, made by putting other elements into another crystal's structure, with its cell estimated from like compounds, by learned potentials and a fit to DFT's volumes"}, "ground_state": {"method": "r²SCAN", "program": "dft", "energy_above_hull_meV_per_atom": 13, "band_gap_eV": 1.28, "band_gap_with_spin_orbit_eV": 0.9, "magnetic_order": "none"}, "run_times": {"this_property": ["HSE06 single point with band energies (9 atoms, 80 k-points, bands at 4 k-points): 55 s on 16 vCPUs (Intel Xeon).", "HSE06 single point (9 atoms, 18 k-points): 10 s on 16 vCPUs (Intel Xeon).", "HSE06+SOC single point (9 atoms, 18 k-points): 2.2 min on 16 vCPUs (Intel Xeon).", "Together these used 53 vCPU-minutes."]}}